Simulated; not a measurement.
{"material": "I4/mcm CuAl₂(211) on P2₁/c LaTaO₄(011)", "family": "metals on semiconductors and insulators", "design": {"substrate": "LaTaO4", "film": "CuAl2", "fit": 1}, "method": "One abrupt interface between two stoichiometric slabs in vacuum, at 0 K, with the film strained to the substrate. Indices are on the axes of each space group's standard setting. Each crystal was relaxed beforehand in r²SCAN+rVV10 in VASP. The learned potential PET-MAD ranked its faces and endings, and with D3 chose the arrangement, and but for magnetic metals and some other magnets set the film's thinning and inner displacements and each slab's far face, which DFT holds as they are. r²SCAN+rVV10 in our DFT code (PAW, 480 eV, dipole correction) relaxed up to 6 Å on each side of the interface, and the same atoms of each slab alone, for up to three pairs of endings. The values are those of the pair with the highest work of separation less the cost of its two cuts, which is the potential's less what the bare slabs gain in DFT. Band edges are those of the unstrained bulk crystals in HSE06, plus any spin–orbit shift from r²SCAN in VASP, lined up by the atoms' potentials in each slab's middle, and followed to the interface along any field there.", "check_against_measurements": {"summary": "The barriers were compared with published measurements on 249 pairs, whatever face was measured and with a pair's two barriers related by its measured gap, and were 0.45 eV off for electrons and 0.53 for holes (root mean square), with the largest misses on wide gaps. Their differences between two substrates under one metal beat predicting none, though for electrons only narrowly without the gaps of over 5 eV, but those between two metals on one substrate didn't: they were 0.44 eV off against 0.38, though 70% of those measured at 0.2 eV or more had the right sign. The works were compared with those of 62 pairs, mostly from liquid drops on ceramics or glass and then raised by 28% (the median by which the solid metals' calculated surface energies exceed their liquids' measured surface tensions), and were 0.76 J/m² too high on average, most of all on nitrides, SiC and diamond, and their differences were worse than predicting none (1.04 against 0.54 J/m²). The dipole is unchecked. Where two metals' barriers were calculated to differ by 0.65 eV or more, the measured difference was typically a third of that, so a ranking of metals is the calculation's, and may not hold in real contacts. The 25 electron barriers that were calculated at 0.6 eV or less, with 1.5 eV or more for holes, were 0.5 eV too low on average. About a fifth of the library was added after this comparison: most of its magnets, ordered alloys and semimetals, every crystal of over 24 atoms, and those with Pr, Nd or a noble gas. Eleven electron barriers with those metals, seven of them Cr's, were then 0.77 eV off, or 0.43 without Cr on BN, which was 2.2 eV too low. Three more were stopped unfinished.", "properties": {"electron barrier": {"bar": "missed, with an error in a change of substrate of 0.63 eV, against a bar of 0.40 and 1.31 for predicting no change", "least_change_taken_as_resolved": "0.65 eV"}, "hole barrier": {"bar": "missed, with an error in a change of substrate of 0.80 eV, against a bar of 0.40 and 1.71 for predicting no change", "least_change_taken_as_resolved": "0.8 eV"}}, "failed": {"a barrier's change between two metals on one substrate": "an error of 0.44 eV, against a bar of 0.40 and 0.38 for predicting no change", "work of separation": "an error in a change of 1.04 J/m², against a bar of 0.45 and 0.54 for predicting no change"}}, "known_limit": "Against measurements of liquid metals on crystals with a gap, this method's works of separation did worse than predicting no change. They are those of ideal, clean faces, and can be many times the measured ones, above all on diamond, SiC and nitrides.", "warnings": ["Nothing tests how far the two crystals would react in time, or whether this interface could be grown. Other faces, endings or oxygen contents can give very different values."], "caution": "Some of these results are doubtful; see the notes after them.", "substrate": {"formula": "LaTaO4", "space_group": "P2_1/c", "lattice_lengths_A": [7.617, 5.561, 7.799], "face": "(011)", "cells_in_the_ending": 1, "outer_planes_before_relaxing": "O₂, Ta at 0.9 Å, LaO at 1.3 Å, O₄ at 2.0 Å (the cut goes through a plane of LaTaO₃, and leaves it partly filled, with O₂)", "on_the_relaxed_bare_face": "each element's outermost atom lies at a depth of 0.0 Å for O, 1.2 Å for Ta and 1.3 Å for La", "hse06_gap_eV": 5.0, "r2scan_rvv10_gap_without_spin_orbit_coupling_eV": 3.98, "spin_orbit_coupling_included": true, "bare_ionisation_energy_eV": 8.14, "bare_electron_affinity_eV": 3.14}, "film": {"formula": "CuAl2", "space_group": "I4/mcm", "lattice_lengths_A": [5.99, 5.99, 4.791], "face": "(211)", "cells_in_the_ending": 1, "outer_planes_before_relaxing": "CuAl, Al₂ at 0.6 Å, CuAl at 1.1 Å, CuAl at 2.4 Å", "on_the_relaxed_bare_face": "each element's outermost atom lies at a depth of 0.0 Å for Cu and 0.3 Å for Al", "note": "The lattice lengths are the unstrained crystal's, and the bare levels the strained film's.", "bare_work_function_eV": 4.25}, "fit": "2 cells of CuAl₂(211) on 1 of LaTaO₄(011), with [01-1] along [100], in 72.0 Å² and 180 atoms; the film is strained by −0.3% and −1.8% in the plane and +1.2% along its normal", "values": {"electron_barrier_eV": 0.51, "hole_barrier_eV": 4.49, "work_of_separation_J_per_m2": 1.09, "shortest_distance_across_A": 1.78, "interface_dipole_eV": 0.59}, "standard_errors": {}, "definitions": {"electron_barrier_eV": "The substrate's conduction edge less the Fermi level.", "hole_barrier_eV": "The Fermi level less the substrate's valence edge.", "work_of_separation_J_per_m2": "The energy to part the interface into two relaxed slabs, with the film still strained.", "shortest_distance_across_A": "The shortest distance between an atom of the substrate and one of the film.", "interface_dipole_eV": "How far joining raises the film's levels against the substrate's, from where a common vacuum level puts them."}, "search": ["the learned potential PET-MAD, with D3's dispersion, relaxed 32 placings, and has a work of separation of 1.26 J/m² for this one", "LaTaO₄ ends, before relaxing and in one cell of its face, in O₂, Ta at 0.9 Å, LaO at 1.3 Å, O₄ at 2.0 Å (the cut goes through a plane of LaTaO₃, and leaves it partly filled, with O₂)", "CuAl₂ ends, before relaxing and in one cell of its face, in CuAl, Al₂ at 0.6 Å, CuAl at 1.1 Å, CuAl at 2.4 Å"], "other_endings": [], "bonding": "shortest distance across 1.78 Å (Al–O, the film's atom first); contacts within 1.17 times their covalent radii and 0.7 Å of both atoms' shortest: Al–O 5.6 per nm² at 1.78–1.86 Å, Cu–O 2.8 per nm² at 2.18–2.27 Å, Cu–Ta 1.4 per nm² at 2.76 Å, Al–Ta 1.4 per nm² at 2.97 Å, Cu–La 4.2 per nm² at 3.11–3.32 Å, Al–La 2.8 per nm² at 3.36–3.57 Å", "structure": {"cell_A": [[7.617, 0.0, 0.0], [1.545, 9.453, 0.0], [0.0, 0.0, 48.0]], "symbols": "O O Ta O La O O O O La O Ta Ta O La O O O O La O O O Ta Ta O O O La O O O O La O Ta Ta O La O O O O La O O O Ta Ta O O O La O O O O La O Ta Ta O La O O O O La O O O Ta Ta O O O La O O O O La O Ta Ta O La O O O O La O O O Ta Ta O O O La O O O O La O Ta Ta O La O O O O La O Ta O O Cu Al Al Al Al Cu Cu Al Al Al Al Cu Cu Al Al Al Al Cu Cu Al Al Al Al Cu Cu Al Al Al Al Cu Cu Al Al Al Al Cu Cu Al Al Al Al Cu Cu Al Al Al Al Cu Cu Al Al Al Al Cu Cu Al Al Al Al Cu", "substrate_atoms": 120, "positions_from_the_learned_potential_A": [[2.59, 9.06, 6.63], [7.24, 8.97, 7.15], [8.91, 9.39, 7.83], [3.9, 1.98, 8.01], [4.99, 9.18, 7.93], [5.71, 4.22, 8.81], [6.92, 1.79, 8.41], [1.58, 0.62, 8.97], [1.86, 5.35, 8.54], [1.68, 2.91, 9.0], [8.93, 8.07, 9.24], [5.26, 2.49, 9.25], [8.61, 6.22, 9.9], [4.95, 0.42, 10.01], [4.6, 5.6, 10.3], [3.67, 3.3, 10.27], [4.6, 7.98, 10.15], [6.84, 6.83, 10.51], [8.17, 4.48, 10.68], [2.68, 9.13, 11.07], [2.32, 6.58, 11.16], [1.3, 2.05, 11.27], [6.04, 2.72, 11.21], [6.16, 8.57, 11.36], [7.66, 3.19, 12.14], [7.76, 9.01, 12.36], [3.34, 0.18, 12.31], [4.13, 4.98, 12.49], [3.63, 2.59, 12.56], [5.71, 7.24, 13.1], [6.99, 4.8, 13.15], [1.68, 3.71, 13.25], [2.46, 8.55, 13.39], [1.75, 6.11, 13.48], [7.32, 1.87, 13.56], [5.31, 5.45, 13.92], [6.94, 0.0, 14.23], [4.93, 3.59, 14.59], [4.43, 8.8, 14.67], [3.72, 6.36, 14.76], [2.95, 1.74, 14.91], [5.27, 0.65, 15.0], [8.09, 7.68, 15.05], [0.98, 2.88, 15.54], [0.51, 0.45, 15.66], [1.29, 5.24, 15.75], [6.04, 5.94, 15.76], [4.54, 2.26, 16.03], [7.71, 6.47, 16.62], [6.21, 2.79, 16.88], [3.35, 3.49, 16.9], [4.12, 8.28, 16.98], [3.66, 5.85, 17.11], [4.16, 1.05, 17.6], [6.99, 8.08, 17.65], [1.68, 6.99, 17.74], [0.91, 2.37, 17.89], [1.75, 9.39, 17.98], [7.32, 5.14, 18.06], [5.31, 8.73, 18.42], [6.94, 3.28, 18.73], [4.93, 6.86, 19.08], [2.89, 2.62, 19.17], [2.18, 0.18, 19.25], [2.95, 5.02, 19.4], [5.27, 3.93, 19.5], [6.55, 1.5, 19.55], [8.59, 6.16, 20.03], [8.13, 3.72, 20.16], [8.9, 8.52, 20.25], [6.04, 9.21, 20.26], [4.54, 5.53, 20.52], [6.17, 0.29, 21.12], [6.21, 6.07, 21.38], [3.35, 6.76, 21.39], [2.58, 2.1, 21.48], [3.66, 9.12, 21.61], [4.16, 4.32, 22.09], [5.44, 1.89, 22.14], [0.14, 0.8, 22.24], [8.53, 5.64, 22.39], [7.82, 3.2, 22.47], [7.32, 8.41, 22.56], [3.77, 2.54, 22.92], [6.94, 6.55, 23.22], [3.39, 0.68, 23.58], [2.89, 5.89, 23.67], [2.18, 3.45, 23.75], [2.95, 8.29, 23.9], [5.27, 7.2, 24.0], [6.55, 4.77, 24.05], [8.62, 9.42, 24.56], [8.06, 7.02, 24.72], [7.37, 2.37, 24.78], [4.49, 3.02, 24.8], [4.57, 8.78, 25.01], [6.14, 3.57, 25.63], [6.26, 9.22, 25.93], [1.79, 0.49, 25.91], [2.33, 5.5, 25.95], [2.0, 2.85, 26.02], [4.12, 7.54, 26.53], [5.47, 5.23, 26.66], [7.72, 4.13, 26.81], [8.59, 8.81, 27.05], [7.72, 6.51, 26.98], [5.9, 2.13, 27.04], [3.63, 5.71, 27.24], [5.44, 0.33, 27.76], [3.39, 3.84, 27.67], [3.07, 9.08, 28.24], [2.63, 6.59, 28.56], [1.42, 2.02, 28.25], [3.7, 0.96, 28.36], [6.48, 8.01, 28.65], [7.19, 3.18, 29.01], [6.41, 0.82, 29.37], [3.09, 2.62, 29.33], [4.88, 3.4, 29.68], [1.97, 4.16, 29.84], [0.63, 0.65, 41.37], [6.0, 8.29, 41.02], [2.94, 1.28, 40.85], [8.84, 7.8, 40.93], [6.0, 1.0, 40.58], [3.62, 8.45, 40.35], [4.36, 2.27, 39.07], [0.58, 0.43, 38.87], [7.5, 7.8, 38.56], [5.11, 9.4, 38.44], [2.82, 7.29, 38.15], [5.89, 0.79, 37.93], [8.94, 8.79, 36.74], [4.36, 2.27, 36.53], [2.11, 0.17, 36.23], [7.34, 1.76, 36.12], [6.62, 9.12, 35.75], [2.81, 7.3, 35.6], [3.58, 1.14, 34.34], [8.9, 8.7, 34.17], [5.88, 1.94, 33.9], [4.33, 8.3, 33.85], [1.19, 1.43, 33.57], [6.65, 9.1, 33.1], [8.2, 7.65, 31.94], [3.5, 0.81, 31.7], [2.85, 8.49, 31.66], [6.55, 0.6, 31.19], [6.26, 7.74, 30.44], [1.31, 1.38, 31.14], [1.4, 5.38, 41.37], [5.22, 3.57, 41.02], [3.71, 6.01, 40.85], [8.07, 3.07, 40.93], [6.77, 5.72, 40.58], [2.84, 3.73, 40.35], [5.13, 6.99, 39.07], [1.35, 5.15, 38.87], [6.73, 3.07, 38.56], [4.34, 4.68, 38.44], [2.05, 2.56, 38.15], [6.66, 5.52, 37.93], [8.16, 4.06, 36.74], [5.14, 7.0, 36.53], [2.88, 4.89, 36.23], [8.11, 6.48, 36.12], [5.84, 4.39, 35.81], [2.06, 2.59, 35.59], [4.32, 5.89, 34.41], [8.14, 4.11, 34.21], [6.69, 6.73, 33.89], [3.48, 3.61, 33.82], [2.08, 6.15, 33.27], [5.81, 4.44, 33.27], [7.29, 2.9, 32.1], [4.5, 6.2, 31.87], [1.91, 3.78, 31.63], [7.27, 5.43, 31.58], [4.88, 3.17, 31.46], [2.26, 6.25, 30.65]], "relaxed_positions_A": [[2.59, 9.06, 6.63], [7.24, 8.97, 7.15], [8.91, 9.39, 7.83], [3.9, 1.98, 8.01], [4.99, 9.18, 7.93], [5.71, 4.22, 8.81], [6.92, 1.79, 8.41], [1.58, 0.62, 8.97], [1.86, 5.35, 8.54], [1.68, 2.91, 9.0], [8.93, 8.07, 9.24], [5.26, 2.49, 9.25], [8.61, 6.22, 9.9], [4.95, 0.42, 10.01], [4.6, 5.6, 10.3], [3.67, 3.3, 10.27], [4.6, 7.98, 10.15], [6.84, 6.83, 10.51], [8.17, 4.48, 10.68], [2.68, 9.13, 11.07], [2.32, 6.58, 11.16], [1.3, 2.05, 11.27], [6.04, 2.72, 11.21], [6.16, 8.57, 11.36], [7.66, 3.19, 12.14], [7.76, 9.01, 12.36], [3.34, 0.18, 12.31], [4.13, 4.98, 12.49], [3.63, 2.59, 12.56], [5.71, 7.24, 13.1], [6.99, 4.8, 13.15], [1.68, 3.71, 13.25], [2.46, 8.55, 13.39], [1.75, 6.11, 13.48], [7.32, 1.87, 13.56], [5.31, 5.45, 13.92], [6.94, 0.0, 14.23], [4.93, 3.59, 14.59], [4.43, 8.8, 14.67], [3.72, 6.36, 14.76], [2.95, 1.74, 14.91], [5.27, 0.65, 15.0], [8.09, 7.68, 15.05], [0.98, 2.88, 15.54], [0.51, 0.45, 15.66], [1.29, 5.24, 15.75], [6.04, 5.94, 15.76], [4.54, 2.26, 16.03], [7.71, 6.47, 16.62], [6.21, 2.79, 16.88], [3.35, 3.49, 16.9], [4.12, 8.28, 16.98], [3.66, 5.85, 17.11], [4.16, 1.05, 17.6], [6.99, 8.08, 17.65], [1.68, 6.99, 17.74], [0.91, 2.37, 17.89], [1.75, 9.39, 17.98], [7.32, 5.14, 18.06], [5.31, 8.73, 18.42], [6.94, 3.28, 18.73], [4.93, 6.86, 19.08], [2.89, 2.62, 19.17], [2.18, 0.18, 19.25], [2.95, 5.02, 19.4], [5.27, 3.93, 19.5], [6.55, 1.5, 19.55], [8.59, 6.16, 20.03], [8.13, 3.72, 20.16], [8.9, 8.52, 20.25], [6.04, 9.21, 20.26], [4.54, 5.53, 20.52], [6.17, 0.29, 21.12], [6.21, 6.07, 21.38], [3.35, 6.76, 21.39], [2.58, 2.1, 21.48], [3.66, 9.12, 21.61], [4.16, 4.32, 22.09], [5.44, 1.89, 22.14], [0.14, 0.8, 22.24], [8.53, 5.64, 22.39], [7.82, 3.2, 22.47], [7.32, 8.41, 22.56], [3.77, 2.54, 22.92], [6.94, 6.55, 23.22], [3.39, 0.68, 23.58], [2.89, 5.89, 23.67], [2.18, 3.45, 23.75], [2.95, 8.29, 23.9], [5.27, 7.2, 24.0], [6.55, 4.77, 24.05], [8.63, 9.42, 24.59], [8.06, 7.01, 24.72], [7.37, 2.37, 24.76], [4.5, 3.06, 24.77], [4.56, 8.77, 25.04], [6.16, 3.58, 25.64], [6.27, 9.24, 25.89], [1.78, 0.51, 25.9], [2.41, 5.49, 25.95], [2.05, 2.86, 26.05], [4.15, 7.56, 26.56], [5.49, 5.23, 26.68], [7.75, 4.15, 26.77], [8.59, 8.82, 27.02], [7.75, 6.53, 27.03], [5.91, 2.15, 27.02], [3.66, 5.71, 27.3], [5.42, 0.35, 27.75], [3.41, 3.86, 27.71], [3.03, 9.11, 28.25], [2.57, 6.62, 28.55], [1.4, 2.04, 28.23], [3.7, 1.01, 28.29], [6.47, 8.04, 28.6], [7.17, 3.2, 28.99], [6.43, 0.79, 29.33], [3.08, 2.61, 29.39], [4.88, 3.41, 29.71], [2.0, 4.17, 29.86], [0.66, 0.6, 41.37], [6.03, 8.24, 41.01], [2.97, 1.24, 40.85], [8.87, 7.75, 40.93], [6.03, 0.95, 40.58], [3.65, 8.41, 40.35], [4.39, 2.22, 39.06], [0.61, 0.38, 38.86], [7.53, 7.75, 38.56], [5.14, 9.36, 38.44], [2.85, 7.24, 38.15], [5.92, 0.74, 37.93], [8.96, 8.74, 36.74], [4.39, 2.23, 36.53], [2.13, 0.12, 36.22], [7.37, 1.71, 36.11], [6.61, 9.07, 35.78], [2.82, 7.26, 35.6], [3.58, 1.12, 34.33], [8.89, 8.7, 34.2], [5.87, 1.93, 33.92], [4.36, 8.27, 33.87], [1.18, 1.41, 33.54], [6.64, 9.09, 33.14], [8.13, 7.65, 31.94], [3.47, 0.82, 31.72], [2.77, 8.53, 31.77], [6.52, 0.6, 31.18], [6.22, 7.71, 30.38], [1.28, 1.38, 31.08], [1.43, 5.33, 41.37], [5.25, 3.52, 41.01], [3.74, 5.96, 40.85], [8.1, 3.02, 40.93], [6.8, 5.68, 40.58], [2.87, 3.68, 40.35], [5.16, 6.94, 39.06], [1.38, 5.1, 38.86], [6.76, 3.02, 38.56], [4.37, 4.63, 38.44], [2.08, 2.51, 38.15], [6.69, 5.47, 37.93], [8.19, 4.01, 36.74], [5.17, 6.95, 36.53], [2.91, 4.84, 36.22], [8.14, 6.43, 36.11], [5.85, 4.36, 35.8], [2.07, 2.55, 35.58], [4.31, 5.85, 34.41], [8.12, 4.06, 34.19], [6.69, 6.69, 33.86], [3.47, 3.59, 33.78], [2.03, 6.13, 33.26], [5.79, 4.42, 33.24], [7.26, 2.86, 32.08], [4.46, 6.23, 31.88], [1.85, 3.78, 31.64], [7.22, 5.43, 31.51], [4.9, 3.07, 31.46], [2.19, 6.28, 30.67]], "largest_force_eV_per_A": 0.057}, "notes_on_the_results": {"warnings": ["LaTaO₄'s bare levels, and so the dipole, are those of its partly filled plane, and may be far from a real surface's. So may the line-up, where the crystals hardly bond."]}, "run_times": ["structure search with the learned potential PET-MAD and D3 (180 atoms): 407 s on 16 vCPUs (Intel Xeon).", "r²SCAN+rVV10 potentials and edges of a bulk crystal in our DFT code (24 atoms): 8 s on 16 vCPUs (AMD EPYC).", "HSE06 band edges of a bulk crystal in our DFT code (24 atoms): 14 s on 60 vCPUs (AMD EPYC).", "r²SCAN+rVV10 relaxation of a slab in our DFT code, 3 runs (60 to 180 atoms): 53 to 263 s each on 16 vCPUs (AMD EPYC, Intel Xeon).", "r²SCAN+rVV10 single point of a slab in our DFT code, 3 runs (60 to 180 atoms): 35 to 561 s each on 16 vCPUs (AMD EPYC, Intel Xeon)."]}